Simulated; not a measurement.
{"reaction": "Rh(acac)(cod) + AlI3 → Rh(cod)I + Al(acac)I2", "what": "Exchange of ligands in the gas: acac on Rh changes places with I on the Al of AlI3.", "abbreviations": {"acac": "acetylacetonate, C5H7O2", "cod": "1,5-cyclooctadiene, C8H12"}, "about": "One reaction of two uncharged molecules in the gas. The first is a precursor for atomic layer or chemical vapour deposition, a fragment of one or the product of its earlier exchanges, and the other a co-reactant, etchant, by-product or radical that it may meet. Such reactions run where doses overlap, and are only analogues of those on a surface. The reaction was listed by rule, so the same pair may react faster in another way, and its molecules may never have been made. Each is taken as a monomer, though some, such as BH3 and many of Al's, dimerise. Formulas show which atoms are joined, and no multiple bonds.", "method": {"program": "PySCF 2.15.1, in Gaussian basis sets with density fitting. Elements beyond Kr have scalar-relativistic core potentials, and lighter ones no relativity.", "search": "The learned potential OrbMol-v2 searched each molecule's shapes, conformers and spins. It sought the path from random guesses with the bonds half made, and by drawing the free molecules together, and followed each saddle down on both sides. Isomers of one complex are taken to interconvert freely.", "structures": "The lowest few forms of each molecule and the lowest path's saddles were relaxed in ωB97X-D3(BJ), in def2-TZVP with def2-SVP on C and H. So were that path's intermediates, and the reactants' complex and the deepest one where the potential binds them by over 34 kJ/mol, in one whole spin. That functional also gave the harmonic vibrations (by finite differences), the dipoles, the Mayer bond orders and the Hirshfeld charges, whose free atoms are spherical, spin-restricted Hartree–Fock ones.", "energies": "Single points on those structures in def2-TZVPD, with no counterpoise correction. ωB97M-V is the main method, and each molecule has the spin that is lowest in it. Open shells are unrestricted, and so is a singlet saddle, pair's complex or molecule with a partly filled d shell, where ωB97X-D3(BJ) finds that lower. Those states were tested for stability only in that functional, from which the others start. The d⁰ molecules of Cr, Ru and Os were tested too, unless a doubt says otherwise, but are taken as open shells only where all four functionals prefer that by 8 kJ/mol or more, since exact exchange favours it. Other singlet molecules are restricted and untested. r²SCAN has no exact exchange, and usually puts barriers too low. Spin–orbit coupling is left out, but for the levels of free O, OH and halogen atoms, which are from separate first-order PBE0 runs in our DFT code.", "thermal_terms": "Ideal gases at 1 bar, of rigid rotors with unscaled harmonic vibrations, each in one conformer. The entropy of modes under about 100 cm⁻¹ is damped by Grimme's formula. All the methods share these terms.", "rates": "Transition-state theory from the free reactants over each saddle, with Eckart's tunnelling. That is in series with their meeting, as hard spheres 5 Å across, and with the products' parting, by detailed balance with such a meeting (or for a single product, with its falling apart at kT/h). They're forward rates, in the limit of high pressure, with any complex in a steady state. An error of 10 kJ/mol changes one eightfold at 300 °C. The shared entropies' error can be tenfold too, and isn't in the spread."}, "known_errors": ["Against measurements on small molecules, ωB97M-V missed three of our five marks. Its reaction enthalpies are off by 7 kJ/mol on average (8%) in 27 cases with no transition metal, which passed, and by 20 (24%) in 14 with one, which missed. Its 16 rates of abstraction are off threefold on average, which passed. Its 12 other rates are off twentyfold, and their changes between like cases by 106%, which missed. The worst are its only two of transition metals: Ti(NMe2)4 with NH3 is ten million times too slow, for no known reason, and Fe(CO)4 with H2, which changes spin, 20,000 times too fast. Its 20 activation energies are off by 7 kJ/mol (42%), which missed. In that order CCSD(T), which lacks that Ti case, is off by 6%, 16%, elevenfold, eightfold and 21%. Four more cases have no calculated rate. Nearly all the rates are of silanes and germanes, and none is of Mo, W, Ru, Rh or Ir, nor of an exchange between centres, a silylation, an addition to an oxo or a transfer of O.", "In 47 random cases with a rate, most of them small, a separate search from other random starts gave one over ten times higher in 1 (2%), by 300,000 times, and over ten times lower in 2.", "DFT refines only the potential's lowest saddle for a stage, unless that fails. "], "molecules": {"Rh(acac)(cod)": {"spin": "singlet", "reacting_bonds": ["Rh–O 2.05 Å, order 0.35; summed over that group's 2 donor atoms, 0.70"], "charges_e": ["Rh +0.34"], "dipole_D": 0.47, "symmetry_number": 2}, "AlI3": {"spin": "singlet", "reacting_bonds": ["Al–I 2.43 Å, order 1.29"], "charges_e": ["Al +0.35"], "dipole_D": 0.01, "symmetry_number": 6}, "Rh(cod)I": {"spin": "singlet", "reacting_bonds": ["Rh–I 2.56 Å, order 0.90"], "charges_e": ["Rh +0.31"], "dipole_D": 6.06, "symmetry_number": 1}, "Al(acac)I2": {"spin": "singlet", "reacting_bonds": ["Al–O 1.80 Å, order 0.80; summed over that group's 2 donor atoms, 1.59"], "charges_e": ["Al +0.38"], "dipole_D": 7.44, "symmetry_number": 2}}, "reaction_enthalpy_at_298_K_kJ_mol": {"ωB97M-V": -111.6, "PW6B95-D3(BJ)": -116.5, "PBE0-D3(BJ)": -114.5, "r²SCAN-D4": -108.2, "range": "8.3 kJ/mol, 7% of their mean size", "signs": "agree"}, "of_which_zero_point_kJ_mol": 0.2, "reaction_entropy_at_298_K_J_mol_K": 17.3, "ωB97M-V_reaction_free_energy_at_1_bar_kJ_mol": {"100 °C": -118.0, "200 °C": -119.6, "300 °C": -121.2, "400 °C": -122.7}, "paths": [{"whole_spin": "singlet", "tries": 208, "path": "The lowest that one search found. A lower one may exist.", "another_search": "Those tries were in two searches, of which the other gave a path that DFT didn't confirm whole.", "stages": [{"saddle_between": "the reactants' complex and an intermediate with both the old and the new bonds, by descents in DFT", "imaginary_mode_cm-1": "108i", "enthalpy_over_the_free_reactants_at_298_K_kJ_mol": {"ωB97M-V": -48.0, "PW6B95-D3(BJ)": -49.0, "PBE0-D3(BJ)": -42.2, "r²SCAN-D4": -28.7, "range": "20.3 kJ/mol, 48% of their mean size", "signs": "agree"}, "of_which_zero_point_kJ_mol": -0.6, "entropy_at_298_K_J_mol_K": -195.0, "parting": ["Rh–O 2.11 Å, order 0.24; summed over that group's 2 donor atoms, 0.29", "Al–I 2.60 Å, order 0.78"], "forming": ["Rh–I 2.69 Å, order 0.56", "Al–O 2.05 Å, order 0.49; summed over that group's 2 donor atoms, 0.53"], "other_bonds_between_the_two": ["C–Al 2.27 Å, order 0.47"], "charge_on_the_first_reactants_atoms_e": 0.29, "structure_Å": "Rh 0.00 0.00 0.00; C 1.08 0.50 -4.29; H 2.18 0.52 -4.34; H 0.71 1.53 -4.22; H 0.69 0.02 -5.20; C 0.68 -0.27 -3.06; O 0.56 0.37 -2.00; C 0.51 -1.70 -3.22; H 0.90 -2.10 -4.16; C 0.53 -2.57 -2.06; C 1.47 -3.71 -1.88; H 1.05 -4.56 -2.46; H 2.47 -3.49 -2.26; H 1.49 -4.01 -0.82; O -0.40 -2.38 -1.23; C 2.00 -0.36 0.54; H 2.50 -0.75 -0.36; C 1.73 1.02 0.56; H 2.03 1.59 -0.33; C 1.50 1.85 1.81; H 2.46 2.07 2.31; H 1.09 2.82 1.48; C 0.50 1.18 2.77; H 1.03 0.55 3.50; H -0.01 1.96 3.36; C -0.53 0.36 2.02; H -1.55 0.77 2.01; C -0.41 -1.02 1.77; H -1.33 -1.58 1.60; C 0.78 -1.88 2.15; H 0.68 -2.83 1.60; H 0.74 -2.14 3.22; C 2.13 -1.23 1.79; H 2.88 -2.01 1.62; H 2.51 -0.62 2.62; Al -1.69 -1.66 -2.66; I -2.50 -0.36 -4.67; I -2.75 -3.91 -2.86; I -2.57 -0.06 -0.81"}, {"saddle_between": "an intermediate with both the old and the new bonds and the products' complex, by descents on the potential, whose saddle is like this one", "imaginary_mode_cm-1": "53i", "enthalpy_over_the_free_reactants_at_298_K_kJ_mol": {"ωB97M-V": -145.3, "PW6B95-D3(BJ)": -152.6, "PBE0-D3(BJ)": -139.8, "r²SCAN-D4": -123.4, "range": "29.2 kJ/mol, 21% of their mean size", "signs": "agree"}, "of_which_zero_point_kJ_mol": 3.3, "entropy_at_298_K_J_mol_K": -205.0, "parting": ["Rh–O 2.15 Å, order 0.24", "Al–I 2.58 Å, order 0.75"], "forming": ["Rh–I 2.71 Å, order 0.56", "Al–O 1.77 Å, order 0.87; summed over that group's 2 donor atoms, 0.95"], "other_bonds_between_the_two": ["Rh–I 3.09 Å, order 0.25"], "charge_on_the_first_reactants_atoms_e": 0.17, "structure_Å": "Rh 0.00 0.00 0.00; C -1.90 -0.47 -6.00; H -2.84 -1.04 -5.96; H -2.06 0.48 -6.53; H -1.18 -1.09 -6.56; C -1.39 -0.27 -4.60; O -1.20 -1.37 -3.95; C -1.17 1.00 -4.09; H -1.47 1.85 -4.69; C -0.62 1.24 -2.80; C -0.64 2.64 -2.25; H -1.33 3.28 -2.80; H -0.93 2.59 -1.19; H 0.37 3.07 -2.31; O -0.11 0.30 -2.12; C 2.07 0.28 0.33; H 2.57 -0.08 -0.57; C 1.42 1.53 0.24; H 1.51 2.03 -0.73; C 1.07 2.43 1.40; H 1.96 2.98 1.75; H 0.37 3.20 1.02; C 0.40 1.66 2.54; H -0.26 2.34 3.11; H 1.14 1.29 3.25; C -0.43 0.49 2.01; H -1.51 0.61 2.08; C 0.07 -0.82 1.91; H -0.67 -1.63 1.93; C 1.48 -1.24 2.28; H 1.62 -2.27 1.92; H 1.60 -1.27 3.38; C 2.55 -0.34 1.64; H 3.46 -0.93 1.44; H 2.85 0.46 2.33; Al -1.26 -1.99 -2.29; I -2.70 -4.01 -2.59; I -2.58 -0.67 -0.50; I 0.87 -2.70 -1.22"}], "lowest_complexes_found": [{"what": "the products' complex", "enthalpy_over_the_free_reactants_at_298_K_kJ_mol": {"ωB97M-V": -235.3, "PW6B95-D3(BJ)": -254.1, "PBE0-D3(BJ)": -232.6, "r²SCAN-D4": -213.4, "range": "40.7 kJ/mol, 17% of their mean size", "signs": "agree"}, "entropy_at_298_K_J_mol_K": -196.5, "parting": ["Rh–O 3.46 Å, order 0.00", "Al–I 2.97 Å, order 0.22"], "forming": ["Rh–I 2.60 Å, order 0.87", "Al–O 1.81 Å, order 0.82; summed over that group's 2 donor atoms, 1.58"], "other_bonds_between_the_two": ["Rh–Al 2.52 Å, order 0.46", "Rh–I 2.61 Å, order 0.80"], "charge_on_the_first_reactants_atoms_e": 0.25}, {"what": "an intermediate with both the old and the new bonds", "enthalpy_over_the_free_reactants_at_298_K_kJ_mol": {"ωB97M-V": -153.1, "PW6B95-D3(BJ)": -151.7, "PBE0-D3(BJ)": -147.3, "r²SCAN-D4": -133.2, "range": "19.9 kJ/mol, 14% of their mean size", "signs": "agree"}, "entropy_at_298_K_J_mol_K": -184.1, "parting": ["Rh–O 2.12 Å, order 0.25; summed over that group's 2 donor atoms, 0.28", "Al–I 2.56 Å, order 0.80"], "forming": ["Rh–I 2.71 Å, order 0.55", "Al–O 1.76 Å, order 0.84"], "charge_on_the_first_reactants_atoms_e": 0.19}]}], "rates": {"caution": "Some of these results are doubtful; see the notes after them.", "°C": [100, 200, 300, 400], "log10_rate_constant_cm3_per_molecule_and_s": {"ωB97M-V": [-10.2, -11.4, -12.3, -12.9], "PW6B95-D3(BJ)": [-10.1, -11.3, -12.2, -12.8], "PBE0-D3(BJ)": [-10.9, -12.0, -12.8, -13.3], "r²SCAN-D4": [-12.7, -13.5, -14.0, -14.4], "range": [2.6, 2.2, 1.8, 1.6]}, "ωB97M-V_log10_chance_per_collision": [-0.4, -1.7, -2.6, -3.2], "ωB97M-V_limited_at_300_°C_by": "a saddle", "ωB97M-V_tunnelling_factor_at_the_highest_saddle": [1.0, 1.0, 1.0, 1.0], "notes_on_the_results": {"caution": ["The other search's path has no rate, and may lie lower, so the real rate may be far higher than the one given."]}}, "doubts": ["Some of these results are doubtful; see the notes after them."], "notes_on_the_results": {"doubts": ["Only one of the two searches found the lowest saddle on the potential, which isn't the one here, and it found no other near it. So this pair's saddles are easily missed, and a far lower one may exist.", "Its highest saddle lies below the free reactants in electronic energy, where transition-state theory overstates the rate. No barrier was sought on the way into the complex before it.", "The other search's path has no rate, and may lie lower, so the real rate may be far higher than the one given."]}, "run_times": ["search over shapes, conformers and spins, with the learned potential OrbMol-v2 (35 atoms): 163 s on 16 vCPUs (AMD EPYC).", "ωB97X-D3(BJ) relaxations and vibrations, and single points in four functionals, in PySCF (35 atoms): 6,096 s on 16 vCPUs (AMD EPYC).", "search over shapes, conformers and spins, with the learned potential OrbMol-v2, 3 runs (4 to 22 atoms): 13 to 55 s each on 4 vCPUs (AMD EPYC, Intel Xeon).", "ωB97X-D3(BJ) relaxations and vibrations, and single points in four functionals, in PySCF, 3 runs (4 to 22 atoms): 127 to 3,278 s each on 8 vCPUs (AMD EPYC).", "search for a reaction's path, with the learned potential OrbMol-v2, 2 runs (39 atoms): 1,869 to 4,966 s each on 16 vCPUs (AMD EPYC, Intel Xeon).", "ωB97X-D3(BJ) saddle search and vibrations, and single points in four functionals, in PySCF, 4 runs (39 atoms): 13,169 to 52,464 s each on 32 vCPUs (AMD EPYC).", "ωB97X-D3(BJ) relaxation of a complex, its vibrations, and single points in four functionals, in PySCF, 6 runs (39 atoms): 14,702 to 30,878 s each on 32 vCPUs (AMD EPYC, Intel Xeon)."]}